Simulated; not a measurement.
{"formula": "Fr5RbH6", "space_group": "C2/m", "property": "band gap", "method": {"name": "HSE06, without phonons or spin–orbit coupling, but for the values that name the coupling", "program": "dft", "known_error": "In our tests on 150 semiconductors to which it gave 1 to 4 eV, HSE06 missed the measured gap by 0.3 eV on average, and was up to about 1 eV too narrow in ionic ones."}, "notes": ["The change that spin–orbit coupling makes to the gap is from HSE06 made self-consistent with it.", "Coordinates of k are in the reciprocal axes of the conventional cell.", "The remaining notes are on the crystal's structure and ground state.", "Nearly all the compounds of Fr from which the hull is built are copies of like elements' compounds, so a missing competing phase is likelier than usual."], "structure": {"cell": {"a": 7.756, "b": 13.431, "c": 7.752, "beta": 109.52}, "sites": [["Fr", "2a", 0, 0, 0], ["Fr", "4g", 0, 0.3308, 0], ["Fr", "4h", 0, 0.1663, 0.5], ["Rb", "2d", 0, 0.5, 0.5], ["H", "4i", 0.2639, 0, 0.7453], ["H", "8j", 0.2389, 0.3412, 0.7409]], "relaxed_in": "r²SCAN+rVV10", "starting_structure": "a guess, made by putting other elements into another crystal's structure, with its cell estimated from like compounds, by learned potentials and a fit to DFT's volumes"}, "values": {"band_gap_eV": 2.87, "gap_type": "direct", "valence_top_at": "zone-boundary point k = (0, 1, 0)", "conduction_bottom_at": "zone-boundary point k = (0, 1, 0)", "least_direct_gap_eV": 2.87, "band_gap_with_spin_orbit_eV": 2.83, "least_direct_gap_with_spin_orbit_eV": 2.83}, "ground_state": {"method": "r²SCAN+rVV10", "program": "dft", "energy_above_hull_meV_per_atom": 5, "band_gap_eV": 2.26, "band_gap_with_spin_orbit_eV": 2.25, "magnetic_order": "none"}, "notes_on_the_results": {"notes": ["The conduction bands are as low at Γ, to within 0.01 eV."]}, "run_times": {"this_property": ["HSE06 single point with band energies (12 atoms, 3×3×3 k-mesh, bands at 3 k-points): 19 s on 16 vCPUs (Intel Xeon).", "HSE06 single point (12 atoms, 12 k-points): 10 s on 16 vCPUs (Intel Xeon).", "HSE06+SOC single point (12 atoms, 12 k-points): 4.6 min on 32 vCPUs (Intel Xeon).", "Together these used 2.6 vCPU-hours."]}}